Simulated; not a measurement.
{"formula": "Ca3AgGe3", "space_group": "C2/m", "property": "Bader charges", "method": {"name": "r²SCAN, with Bader's analysis of the density", "program": "our DFT code", "known_error": "In our tests on over 100 crystals, our DFT code's and VASP's mean charges of an element differed by 0.01 e in the median, and by about 0.3 e at most, in perchlorates, where our DFT code's match a calculation with all the electrons."}, "notes": ["Sites are numbered by element in the order of the structure's list, and are given only where an element's atoms differ by 0.05 e or more.", "A Bader charge is not an oxidation state: in a salt it's usually smaller, and in an alloy it also counts how the atoms share the space.", "Our own script averages the atoms' charges, and gives any maximum of the density on a bond between two like atoms of a non-metal or metalloid to those atoms.", "Electrons between the atoms, as in an electride, count as an atom's unless the density has a maximum there."], "values": {"mean_charges_e": {"Ca": 1.37, "Ag": -0.6, "Ge": -1.17}, "charges_of_unlike_sites_e": {"Ge1": -0.77, "Ge2": -1.32, "Ge3": -1.43}, "mean_basin_volumes_Å3": {"Ca": 14.9, "Ag": 24.8, "Ge": 31.5}}, "structure": {"cell": {"a": 10.783, "b": 4.509, "c": 14.385, "beta": 110.41}, "sites": [["Ca", "4i", 0.0421, 0, 0.3822], ["Ca", "4i", 0.1005, 0, 0.9223], ["Ca", "4i", 0.2418, 0, 0.2259], ["Ag", "4i", 0.2504, 0, 0.6074], ["Ge", "4i", 0.3787, 0, 0.4553], ["Ge", "4i", 0.3931, 0, 0.9252], ["Ge", "4i", 0.4669, 0, 0.7732]], "relaxed_in": "r²SCAN", "starting_structure": "a guess, made by putting other elements into a known structure and scaling its cell"}, "ground_state": {"method": "r²SCAN", "program": "our DFT code", "energy_above_hull_meV_per_atom": 0, "magnetic_order": "none"}, "run_times": {"this_property": ["Our DFT code, r²SCAN single point with Bader charges (14 atoms, 288 k-points): 34 s on 16 vCPUs (Intel Xeon)."]}}